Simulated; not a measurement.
{"material": "F-43m NbFeSb(100) on Pnnm RuP₂(101)", "family": "junctions of semiconductors and insulators", "design": {"substrate": "RuP2", "film": "NbFeSb", "fit": 1}, "method": "One abrupt interface between two stoichiometric slabs in vacuum, at 0 K, with the film strained to the substrate. Indices are on the axes of each space group's standard setting. Each crystal was relaxed beforehand in r²SCAN+rVV10 in VASP. The learned potential PET-MAD ranked its faces and endings, and with D3 chose the arrangement, and but for magnetic metals and some other magnets set the film's thinning and inner displacements and each slab's far face, which DFT holds as they are. r²SCAN+rVV10 in our DFT code (PAW, 480 eV, dipole correction) relaxed up to 6 Å on each side of the interface, and the same atoms of each slab alone, for up to three pairs of endings. The values are those of the pair with the highest work of separation less the cost of its two cuts, which is the potential's less what the bare slabs gain in DFT. Band edges are those of the unstrained bulk crystals in HSE06, plus any spin–orbit shift from r²SCAN in VASP, lined up by the atoms' potentials in each slab's middle, and followed to the interface along any field there.", "check_against_measurements": {"summary": "The valence offsets were compared with published measurements on 103 pairs, whatever face was measured, and the conduction offsets on 40, many of them derived from measured gaps. They were 0.91 and 0.93 eV off (root mean square). Half of the valence offsets were within 0.38 eV, but 19 missed by over 1 eV, and the worst by 3.9 eV. Sorted afterwards, those with a face that is said to be made neutral by a partly filled plane, or with a warning of a field, did no better than predicting no change, and those with a gap of over 6 eV were about 1.2 eV off. The work and the dipole are unchecked. About a fifth of the library was added after this comparison: most of its magnets, ordered alloys and semimetals, every crystal of over 24 atoms, and those with Pr, Nd or a noble gas.", "properties": {"valence offset": {"bar": "missed, with a mean error in a change of 0.92 eV, against a bar of 0.35 and 1.76 for predicting no change", "least_change_taken_as_resolved": "0.95 eV"}, "conduction offset": {"bar": "missed, with a mean error in a change of 0.70 eV, against a bar of 0.35 and 1.42 for predicting no change", "least_change_taken_as_resolved": "0.95 eV"}}}, "known_limit": "Our DFT code often warns that a k-mesh, which is shifted off Γ, lacks the crystal's symmetry. For 107 bulk crystals with that warning, the HSE06 gaps were within 0.1 eV of VASP's. Its effect on the slabs is untested.", "warnings": ["Nothing tests how far the two crystals would react in time, or whether this interface could be grown. Other faces, endings or oxygen contents can give very different values."], "caution": "Some of these results are doubtful; see the notes after them.", "substrate": {"formula": "RuP2", "space_group": "Pnnm", "lattice_lengths_A": [5.105, 5.891, 2.889], "face": "(101)", "cells_in_the_ending": 1, "outer_planes_before_relaxing": "P₂, Ru₂ at 0.4 Å, P₂ at 0.8 Å, P₂ at 2.5 Å", "on_the_relaxed_bare_face": "each element's outermost atom lies at a depth of 0.0 Å for P and 0.4 Å for Ru", "hse06_gap_eV": 1.05, "r2scan_rvv10_gap_without_spin_orbit_coupling_eV": 0.61, "spin_orbit_coupling_included": true, "bare_ionisation_energy_eV": 5.53, "bare_electron_affinity_eV": 4.48}, "film": {"formula": "NbFeSb", "space_group": "F-43m", "lattice_lengths_A": [5.91, 5.91, 5.91], "face": "(100)", "cells_in_the_ending": 2, "outer_planes_before_relaxing": "Fe, Nb₂Sb₂ at 1.5 Å, Fe₂ at 3.0 Å", "on_the_relaxed_bare_face": "each element's outermost atom lies at a depth of 0.0 Å for Fe, 1.0 Å for Sb and 1.2 Å for Nb", "note": "The lattice lengths are the unstrained crystal's, and the bare levels the strained film's.", "hse06_gap_eV": 1.26, "r2scan_rvv10_gap_without_spin_orbit_coupling_eV": 0.75, "spin_orbit_coupling_included": true, "bare_ionisation_energy_eV": 4.47, "bare_electron_affinity_eV": 3.22}, "fit": "2 cells of NbFeSb(100) on 1 of RuP₂(101), with [001] along [10-1], in 34.6 Å² and 102 atoms; the film is strained by −0.3% and −0.8% in the plane and +0.4% along its normal", "values": {"valence_offset_eV": -0.42, "conduction_offset_eV": -0.21, "work_of_separation_J_per_m2": 3.45, "shortest_distance_across_A": 2.16, "interface_dipole_eV": -1.47, "alignment": "staggered (type II), with the lower conduction edge in NbFeSb and the higher valence edge in RuP₂"}, "standard_errors": {}, "definitions": {"valence_offset_eV": "The film's valence edge less the substrate's.", "conduction_offset_eV": "The film's conduction edge less the substrate's.", "work_of_separation_J_per_m2": "The energy to part the interface into two relaxed slabs, with the film still strained.", "shortest_distance_across_A": "The shortest distance between an atom of the substrate and one of the film.", "interface_dipole_eV": "How far joining raises the film's levels against the substrate's, from where a common vacuum level puts them."}, "search": ["the learned potential PET-MAD, with D3's dispersion, relaxed 32 placings, and has a work of separation of 3.41 J/m² for this one", "RuP₂ ends, before relaxing and in one cell of its face, in P₂, Ru₂ at 0.4 Å, P₂ at 0.8 Å, P₂ at 2.5 Å", "NbFeSb(100) is made neutral by a partly filled outer plane, and ends, before relaxing and in 2 cells of its face, in Fe, Nb₂Sb₂ at 1.5 Å, Fe₂ at 3.0 Å"], "other_endings": [], "bonding": "shortest distance across 2.16 Å (Fe–P, the film's atom first); contacts within 1.17 times their covalent radii and 0.7 Å of both atoms' shortest: Fe–P 8.7 per nm² at 2.16–2.43 Å, Fe–Ru 5.8 per nm² at 2.62–2.69 Å, Nb–Ru 5.8 per nm² at 2.80–2.84 Å, Nb–P 5.8 per nm² at 2.84–2.94 Å", "structure": {"cell_A": [[5.865, 0.0, 0.0], [0.0, 5.891, 0.0], [0.0, 0.0, 60.48]], "symbols": "P P Ru Ru P P P P Ru Ru P P P P Ru Ru P P P P Ru Ru P P P P Ru Ru P P P P Ru Ru P P P P Ru Ru P P P P Ru Ru P P P P Ru Ru P P Fe Nb Sb Nb Sb Fe Fe Nb Sb Nb Sb Fe Fe Nb Sb Nb Sb Fe Fe Nb Sb Nb Sb Fe Fe Nb Sb Nb Sb Fe Fe Nb Sb Nb Sb Fe Fe Nb Sb Nb Sb Fe Fe Nb Sb Nb Sb Fe", "substrate_atoms": 54, "positions_from_the_learned_potential_A": [[4.82, 3.72, 7.68], [1.89, 5.12, 7.68], [5.6, 5.83, 8.09], [2.66, 3.01, 8.09], [0.47, 2.19, 8.2], [3.4, 0.76, 8.19], [3.39, 3.68, 10.09], [0.46, 5.16, 10.09], [4.11, 0.01, 10.51], [1.17, 2.94, 10.51], [4.84, 2.2, 10.89], [1.91, 0.75, 10.89], [1.95, 3.69, 12.59], [4.88, 5.15, 12.59], [2.67, 0.0, 12.99], [5.6, 2.95, 12.99], [3.39, 2.2, 13.4], [0.46, 0.74, 13.4], [0.53, 3.69, 15.1], [3.46, 5.15, 15.1], [1.25, 0.0, 15.51], [4.18, 2.95, 15.51], [1.97, 2.2, 15.92], [4.9, 0.74, 15.92], [4.97, 3.69, 17.61], [2.04, 5.15, 17.61], [5.69, 0.0, 18.02], [2.76, 2.95, 18.02], [0.55, 2.2, 18.43], [3.48, 0.74, 18.43], [3.55, 3.69, 20.13], [0.62, 5.15, 20.13], [4.27, 0.0, 20.54], [1.34, 2.95, 20.54], [4.99, 2.2, 20.94], [2.06, 0.74, 20.94], [2.13, 3.69, 22.64], [5.06, 5.15, 22.64], [2.85, 0.0, 23.05], [5.78, 2.95, 23.05], [3.57, 2.2, 23.46], [0.63, 0.74, 23.46], [0.69, 3.69, 25.14], [3.63, 5.15, 25.14], [1.43, 5.89, 25.54], [4.35, 2.96, 25.54], [2.12, 2.21, 25.93], [5.07, 0.75, 25.94], [5.03, 3.69, 27.78], [2.05, 5.08, 27.77], [5.77, 0.03, 28.0], [2.8, 2.86, 28.0], [0.67, 2.18, 28.62], [3.66, 0.84, 28.32], [0.8, 1.91, 52.8], [5.33, 3.24, 51.47], [2.42, 3.55, 51.79], [2.12, 0.58, 51.47], [5.03, 0.28, 51.79], [0.79, 4.86, 50.11], [3.73, 1.91, 50.1], [5.19, 0.44, 48.69], [2.26, 0.44, 48.6], [2.26, 3.39, 48.69], [5.19, 3.38, 48.6], [0.79, 1.91, 47.16], [3.72, 4.86, 47.16], [5.19, 3.38, 45.68], [2.26, 3.38, 45.68], [2.26, 0.44, 45.68], [5.19, 0.44, 45.68], [0.79, 4.86, 44.19], [3.72, 1.91, 44.19], [5.19, 0.44, 42.71], [2.26, 0.44, 42.71], [2.26, 3.38, 42.71], [5.19, 3.38, 42.71], [0.79, 1.91, 41.23], [3.72, 4.86, 41.23], [5.19, 3.38, 39.74], [2.26, 3.38, 39.74], [2.26, 0.44, 39.74], [5.19, 0.44, 39.74], [0.79, 4.86, 38.26], [3.72, 1.91, 38.26], [5.19, 0.44, 36.78], [2.26, 0.44, 36.77], [2.26, 3.38, 36.78], [5.19, 3.38, 36.77], [0.79, 1.91, 35.29], [3.72, 4.86, 35.29], [5.18, 3.39, 33.84], [2.25, 3.38, 33.78], [2.26, 0.44, 33.85], [5.19, 0.45, 33.78], [0.77, 4.86, 32.34], [3.72, 1.93, 32.32], [5.4, 0.59, 30.72], [2.38, 0.29, 30.97], [2.14, 3.19, 30.72], [5.09, 3.5, 30.93], [3.74, 4.87, 29.37]], "relaxed_positions_A": [[4.82, 3.72, 7.68], [1.89, 5.12, 7.68], [5.6, 5.83, 8.09], [2.66, 3.01, 8.09], [0.47, 2.19, 8.2], [3.4, 0.76, 8.19], [3.39, 3.68, 10.09], [0.46, 5.16, 10.09], [4.11, 0.01, 10.51], [1.17, 2.94, 10.51], [4.84, 2.2, 10.89], [1.91, 0.75, 10.89], [1.95, 3.69, 12.59], [4.88, 5.15, 12.59], [2.67, 0.0, 12.99], [5.6, 2.95, 12.99], [3.39, 2.2, 13.4], [0.46, 0.74, 13.4], [0.53, 3.69, 15.1], [3.46, 5.15, 15.1], [1.25, 0.0, 15.51], [4.18, 2.95, 15.51], [1.97, 2.2, 15.92], [4.9, 0.74, 15.92], [4.97, 3.69, 17.61], [2.04, 5.15, 17.61], [5.69, 0.0, 18.02], [2.76, 2.95, 18.02], [0.55, 2.2, 18.43], [3.48, 0.74, 18.43], [3.55, 3.69, 20.13], [0.62, 5.15, 20.13], [4.27, 0.0, 20.54], [1.34, 2.95, 20.54], [4.99, 2.2, 20.94], [2.06, 0.74, 20.94], [2.13, 3.69, 22.64], [5.06, 5.15, 22.64], [2.85, 0.0, 23.05], [5.78, 2.95, 23.05], [3.57, 2.2, 23.46], [0.63, 0.74, 23.46], [0.7, 3.69, 25.15], [3.64, 5.16, 25.14], [1.44, 5.88, 25.57], [4.36, 2.97, 25.55], [2.14, 2.2, 25.93], [5.08, 0.77, 25.93], [5.04, 3.71, 27.75], [2.01, 5.07, 27.82], [5.76, 0.05, 28.0], [2.8, 2.88, 28.05], [0.67, 2.17, 28.58], [3.66, 0.83, 28.34], [0.82, 1.92, 52.85], [5.35, 3.25, 51.51], [2.44, 3.56, 51.84], [2.14, 0.59, 51.52], [5.05, 0.29, 51.84], [0.81, 4.87, 50.16], [3.75, 1.92, 50.15], [5.21, 0.44, 48.74], [2.27, 0.45, 48.65], [2.28, 3.4, 48.74], [5.21, 3.39, 48.65], [0.81, 1.92, 47.21], [3.74, 4.86, 47.21], [5.21, 3.39, 45.73], [2.28, 3.39, 45.73], [2.28, 0.45, 45.73], [5.21, 0.44, 45.73], [0.81, 4.86, 44.24], [3.74, 1.92, 44.24], [5.21, 0.45, 42.76], [2.28, 0.44, 42.76], [2.28, 3.39, 42.76], [5.21, 3.39, 42.76], [0.81, 1.92, 41.27], [3.74, 4.86, 41.27], [5.21, 3.39, 39.79], [2.28, 3.39, 39.79], [2.28, 0.45, 39.79], [5.21, 0.44, 39.79], [0.81, 4.86, 38.31], [3.74, 1.92, 38.31], [5.21, 0.45, 36.82], [2.28, 0.44, 36.82], [2.28, 3.39, 36.82], [5.21, 3.39, 36.82], [0.81, 1.92, 35.34], [3.74, 4.86, 35.34], [5.21, 3.4, 33.88], [2.27, 3.39, 33.82], [2.27, 0.45, 33.9], [5.2, 0.45, 33.83], [0.78, 4.87, 32.37], [3.74, 1.94, 32.36], [5.4, 0.57, 30.77], [2.37, 0.34, 31.01], [2.15, 3.23, 30.75], [5.11, 3.49, 30.96], [3.76, 4.88, 29.45]], "largest_force_eV_per_A": 0.029}, "notes_on_the_results": {"warnings": ["Alone, the slab of RuP₂ carries a field, by which its bare levels were moved 0.13 eV.", "Alone, the slab of RuP₂ has states deep in its gap, as a face that isn't fully reconstructed does. Its bare levels, the dipole and the work may therefore be far from a real surface's, and so may the line-up where the crystals hardly bond.", "Alone, the slab of NbFeSb has states deep in its gap, as a face that isn't fully reconstructed does. Its bare levels, the dipole and the work may therefore be far from a real surface's, and so may the line-up where the crystals hardly bond.", "The joined cell has next to no gap in r²SCAN, so the offsets depend on how the states there are filled."]}, "run_times": ["structure search with the learned potential PET-MAD and D3 (102 atoms): 213 s on 16 vCPUs (AMD EPYC).", "r²SCAN+rVV10 potentials and edges of a bulk crystal in our DFT code, 2 runs (3 to 6 atoms): 3 to 6 s each on 16 vCPUs (AMD EPYC).", "HSE06 band edges of a bulk crystal in our DFT code, 2 runs (3 to 6 atoms): 5 to 11 s each on 16 vCPUs (AMD EPYC).", "r²SCAN+rVV10 relaxation of a slab in our DFT code, 3 runs (48 to 102 atoms): 124 to 515 s each on 16 vCPUs (AMD EPYC, Intel Xeon).", "r²SCAN+rVV10 single point of a slab in our DFT code, 3 runs (48 to 102 atoms): 34 to 125 s each on 16 vCPUs (AMD EPYC, Intel Xeon)."]}